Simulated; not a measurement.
{"formula": "LiBaGdO3", "space_group": "Cmcm", "property": "refractive index and optical absorption", "method": {"name": "r²SCAN by independent particles, moved to HSE06's gap, without excitons, local fields, phonons or spin–orbit coupling", "program": "dft", "known_error": "We have no test on magnets, and in our tests on 54 other crystals with direct gaps over 1.2 eV, it missed the refractive index measured below the gap by 3% on average."}, "notes": ["In a magnet one shift for all transitions is crude, and those within an ion's own shell, which colour many such crystals, are missing. r²SCAN misplaces the f levels of Gd, so the transitions from or to them are unreliable.", "The remaining notes are on the crystal's structure and ground state.", "The gap in r²SCAN is typically 20 to 30% too narrow, by our tests.", "r²SCAN can choose the wrong magnetic order, or give one to a crystal that really has none."], "caution": "Some of these results are doubtful; see the notes after them.", "values": {"refractive_index_at_long_wavelengths": 1.92, "electronic_permittivity": 3.7, "refractive_index_at_589_nm": 1.96, "refractive_index_at_589_nm_by_polarisation": {"along a": 1.99, "along b": 1.94, "along c": 1.94}, "birefringence_at_long_wavelengths": 0.049, "birefringence_at_589_nm": 0.054, "abbe_number": 38, "onset_of_direct_absorption_at_1_per_μm_eV": 4.78, "onset_above_band_gap_eV": 0.36, "onset_of_direct_absorption_at_10_per_μm_eV": 5.96, "direct_absorption_at_589_nm_per_μm": 0, "efficiency_of_an_ideal_solar_cell_0.5_μm_thick_by_direct_absorption_percent": 0.0}, "structure": {"cell": {"a": 3.531, "b": 11.575, "c": 8.844}, "sites": [["Li", "4c", 0, 0.4687, 0.25], ["Ba", "4c", 0, 0.7422, 0.25], ["Gd", "4a", 0, 0, 0], ["O", "4c", 0, 0.0587, 0.25], ["O", "8f", 0, 0.3795, 0.0708]], "relaxed_in": "r²SCAN", "starting_structure": "a guess, made by putting other elements into another crystal's structure, and relaxing or resizing it with learned potentials"}, "ground_state": {"method": "r²SCAN", "program": "dft", "energy_above_hull_meV_per_atom": 0, "magnetic_order": "antiferromagnetic"}, "notes_on_the_results": {"notes": ["Every transition is moved up by 1.03 eV, which makes the least direct gap 4.54 eV, as in HSE06. The band gap in HSE06 is 4.41 eV, and without phonons nothing is absorbed between the two.", "The transition across r²SCAN's least direct gap is weak: its Kane energy 2|p|²/m is 0.14 eV, as a mean over polarisations (0.00 along a, 0.00 along b and 0.43 along c). The first transition at that point whose mean Kane energy is 1 eV or more lies 1.80 eV higher.", "Some polarisation reaches 1 per μm at 4.67 eV, and at 4.90 eV all of them do, a spread of 0.23 eV. By axis, it is first reached at 4.75 eV along a, 4.90 eV along b and 4.67 eV along c.", "Up to 12 eV, the mean ε₂, smoothed by 0.1 eV, has a peak of 5.2 at 9.0 eV.", "The order of its spins splits polarisations that the given structure makes alike, so the spread of the onsets is unsure, and the birefringence may owe something to that order.", "The onsets share the error of HSE06's gap. In our tests on crystals other than halides to which it gave 4 to 6 eV, HSE06 missed 14 measured band gaps by 0.4 eV on average, nearly always too narrow, and 28 edges of absorption by as much, either way."]}, "run_times": {"this_property": ["HSE06 single point with band energies (24 atoms, 20 k-points, bands at 7 k-points, spin-polarised): 32 s on 16 vCPUs (AMD EPYC).", "r²SCAN single point with independent-particle optics (24 atoms, 144 k-points, 72-point k-mesh for the optics, 242 bands, k·p interpolation between the k-points, spin-polarised): 1.8 min on 16 vCPUs (AMD EPYC).", "r²SCAN single point with independent-particle optics (24 atoms, 144 k-points, 1 k-point for the optics, 111 empty bands, spin-polarised): 58 s on 16 vCPUs (AMD EPYC).", "Together these used 53 vCPU-minutes."]}}